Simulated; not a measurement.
{"formula": "Rh4Zn3Si", "space_group": "R-3m", "property": "plasma frequency and Fermi velocity", "method": {"name": "r²SCAN", "program": "The DFT code and BoltzTraP2 26.3.1", "known_error": "In our tests on 28 metals, its plasma frequencies missed the measured ones by 13% in the median and were mostly too high, most of all in the magnets Fe and FeSn, at 1.7 and 2.6 times the measured."}, "notes": ["BoltzTraP2 interpolated the bands from 213 irreducible k-points. The sums over the Fermi surface are at 300 K, without spin–orbit coupling. The plasma frequency is Drude's, unscreened. All electrons are taken to have one mean free path λ, which isn't calculated. Correlations that make electrons heavier are left out."], "caution": "The crystal's structure or ground state is in some doubt; see the notes after the results.", "structure": {"cell": {"a": 4.196, "c": 20.484}, "sites": [["Rh", "6c", 0, 0, 0.1293], ["Rh", "6c", 0, 0, 0.3806], ["Zn", "3a", 0, 0, 0], ["Zn", "6c", 0, 0, 0.2544], ["Si", "3b", 0, 0, 0.5]], "relaxed_in": "r²SCAN", "starting_structure": "a guess, made by putting other elements into another crystal's structure, and relaxing or resizing it with learned potentials"}, "values": {"plasma_frequency_eV": 5.62, "rms_fermi_velocity_1e5_m_per_s": 7.61, "resistivity_times_mean_free_path_1e-16_ohm_m2": 12.4, "lowest_plasma_frequency_eV": 5.15, "highest_plasma_frequency_eV": 5.84, "resistivity_times_mean_free_path_along_best_axis_1e-16_ohm_m2": 11.8, "resistivity_times_mean_free_path_along_worst_axis_1e-16_ohm_m2": 14.0}, "ground_state": {"method": "r²SCAN", "program": "dft", "energy_above_hull_meV_per_atom": 0, "magnetic_order": "none"}, "notes_on_the_results": {"notes": ["The plasma frequency is 5.84 eV in the ab plane and 5.15 along c, with a root mean square of 5.62. On their own k-mesh, these sums have 0.27 states per eV and atom at the Fermi level.", "The resistivity times λ is 11.8 × 10⁻¹⁶ Ω m² in the ab plane and 14.0 along c, with a harmonic mean of 12.4.", "The remaining notes are on the crystal's structure and ground state.", "Learned potentials relaxed some other structures of this formula and put them higher, and DFT didn't calculate them, so one may still be lower."]}, "run_times": {"this_property": ["r²SCAN single point with band energies, 2 runs (8 atoms, 500 k-points): 15 s (bands at 98 k-points) and 21 s (bands at 213 k-points) on 4 vCPUs (AMD EPYC).", "r²SCAN single point with band energies (8 atoms, 500 k-points, bands at 320 k-points): 10 s on 16 vCPUs (AMD EPYC).", "BoltzTraP2, band interpolation and Boltzmann transport, 2 runs (8 atoms, 5 bands): 9 s (213 irreducible k-points) and 11 s (98 irreducible k-points) on 4 vCPUs (Intel Xeon).", "Together these used 6.4 vCPU-minutes."]}}